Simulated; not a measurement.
{"material": "amorphous Si₇₅Sc₂₅ oxynitride with 40% N", "family": "silicate, aluminate and oxynitride glasses", "design": {"Al": 0, "Mg": 0, "Sr": 0, "La": 0, "Y": 0, "Sc": 25, "Ta": 0, "Ti": 0, "nitrogen": 40}, "nominal_atomic_percent": {"Si": 29.27, "Sc": 9.76, "O": 36.59, "N": 24.39}, "method": "One small cell of this glass, which a learned potential quenched from the melt. r²SCAN in the DFT code relaxed the atoms without spin, in a cell whose volume the potential had set, and HSE06 was run on the result. A gap lies between a cell's highest filled and lowest empty levels at Γ, so tail and defect states count. The formation energy is from the elements' crystals and O₂ and N₂ molecules, with no correction. The quench is many orders of magnitude faster than any real melt's, and the glass has no hydrogen or pores, so a deposited film may be denser or lighter. This composition may crystallise, unmix or lose nitrogen when it is really melted.", "check_against_measurements": "None of these values has been checked against measurements.", "atoms_in_the_cell": {"N": 20, "O": 30, "Sc": 8, "Si": 24}, "shows_crystalline_order": false, "formation_energy_ev_per_atom": -2.261, "r2scan_gap_ev": 3.177, "hse06_gap_ev": 4.307, "relaxation": {"converged": true, "steps": 7, "energy_change_ev": -0.177, "largest_force_left_ev_per_angstrom": 0.033}, "structure_from_the_learned_potential": {"cubic_cell_side_angstrom": 10.052, "positions_angstrom": {"N": [[7.622, 5.214, 6.872], [9.494, 5.187, 2.022], [0.882, 4.2, 9.699], [5.146, 2.208, 2.718], [0.381, 2.47, 4.423], [5.924, 6.545, 0.019], [4.672, 4.507, 9.158], [4.426, 4.876, 1.931], [6.85, 4.143, 1.494], [8.034, 7.892, 7.834], [2.437, 7.276, 8.333], [8.343, 2.448, 6.506], [8.208, 8.551, 0.539], [7.799, 0.512, 8.571], [3.057, 3.827, 4.115], [4.323, 7.857, 6.55], [8.503, 5.816, 9.63], [5.596, 3.433, 6.433], [3.387, 7.167, 3.514], [6.016, 0.659, 6.578]], "O": [[7.482, 6.731, 2.144], [0.223, 2.322, 1.653], [0.713, 6.895, 0.262], [5.096, 1.003, 9.641], [8.035, 2.273, 3.122], [7.185, 1.523, 0.901], [4.027, 1.243, 5.024], [1.036, 3.726, 6.371], [3.417, 0.121, 2.735], [0.456, 7.583, 3.085], [7.717, 4.869, 4.066], [1.892, 5.498, 2.112], [8.385, 9.785, 5.915], [1.675, 8.429, 5.781], [6.919, 2.943, 8.669], [3.464, 5.086, 6.997], [6.021, 6.594, 5.072], [2.604, 9.873, 7.767], [3.368, 6.919, 0.627], [2.221, 9.182, 0.431], [2.783, 2.7, 1.39], [5.814, 9.655, 3.883], [8.463, 7.251, 4.986], [1.607, 1.532, 9.547], [0.602, 1.284, 7.021], [3.681, 2.339, 7.458], [9.716, 0.152, 3.092], [0.769, 5.293, 4.459], [10.014, 6.297, 7.323], [0.109, 9.383, 8.585]], "Sc": [[6.09, 8.76, 5.693], [4.482, 6.592, 8.563], [3.443, 0.702, 0.661], [8.72, 8.543, 2.637], [1.523, 5.207, 7.876], [2.145, 8.722, 3.697], [9.619, 8.226, 6.33], [4.101, 6.118, 5.149]], "Si": [[1.226, 0.515, 8.283], [6.655, 1.46, 9.419], [4.694, 0.741, 3.6], [3.801, 3.428, 2.639], [4.831, 1.812, 6.337], [3.369, 6.201, 2.129], [2.084, 7.679, 9.947], [7.475, 7.008, 0.428], [9.981, 5.434, 0.37], [7.497, 5.951, 5.266], [0.619, 5.945, 2.989], [1.49, 3.807, 4.677], [1.296, 2.819, 0.55], [8.485, 6.259, 7.976], [9.61, 1.783, 3.058], [7.669, 0.842, 6.864], [4.381, 3.833, 7.65], [2.79, 8.393, 7.052], [7.168, 3.552, 7.132], [10.004, 2.438, 6.102], [6.773, 2.525, 2.102], [5.515, 4.934, 0.56], [8.514, 9.082, 8.997], [7.853, 5.132, 2.465]]}}, "structure_relaxed_by_dft": {"cubic_cell_side_angstrom": 10.052, "positions_angstrom": {"N": [[7.661, 5.189, 6.902], [9.507, 5.179, 2.058], [0.911, 4.238, 9.714], [5.132, 2.205, 2.682], [0.35, 2.467, 4.407], [5.923, 6.547, 0.043], [4.677, 4.526, 9.135], [4.397, 4.86, 1.892], [6.85, 4.156, 1.492], [8.039, 7.856, 7.851], [2.432, 7.271, 8.333], [8.335, 2.428, 6.51], [8.209, 8.541, 0.526], [7.78, 0.489, 8.575], [3.027, 3.807, 4.068], [4.303, 7.896, 6.525], [8.502, 5.807, 9.672], [5.602, 3.448, 6.409], [3.411, 7.136, 3.506], [6.002, 0.67, 6.591]], "O": [[7.499, 6.74, 2.157], [0.21, 2.363, 1.645], [0.701, 6.924, 0.295], [5.09, 0.975, 9.661], [8.002, 2.303, 3.131], [7.191, 1.539, 0.896], [4.028, 1.272, 5.004], [1.049, 3.695, 6.36], [3.424, 0.105, 2.747], [0.499, 7.591, 3.099], [7.705, 4.863, 4.075], [1.885, 5.5, 2.108], [8.367, 9.759, 5.936], [1.656, 8.426, 5.801], [6.875, 2.916, 8.656], [3.471, 5.102, 6.97], [6.066, 6.603, 5.123], [2.59, 9.872, 7.79], [3.358, 6.952, 0.637], [2.206, 9.201, 0.415], [2.779, 2.682, 1.367], [5.818, 9.687, 3.883], [8.528, 7.178, 5.027], [1.574, 1.549, 9.529], [0.59, 1.254, 6.998], [3.688, 2.372, 7.422], [9.632, 0.193, 3.016], [0.792, 5.286, 4.476], [10.042, 6.272, 7.391], [0.103, 9.361, 8.567]], "Sc": [[6.088, 8.798, 5.677], [4.501, 6.606, 8.569], [3.451, 0.697, 0.669], [8.775, 8.571, 2.53], [1.553, 5.194, 7.873], [2.214, 8.672, 3.739], [9.596, 8.204, 6.354], [4.149, 6.157, 5.179]], "Si": [[1.208, 0.51, 8.285], [6.643, 1.446, 9.424], [4.692, 0.757, 3.589], [3.797, 3.42, 2.622], [4.84, 1.834, 6.314], [3.362, 6.186, 2.104], [2.071, 7.688, 9.946], [7.467, 7.0, 0.459], [9.985, 5.45, 0.404], [7.524, 5.922, 5.297], [0.633, 5.944, 3.014], [1.483, 3.786, 4.667], [1.298, 2.834, 0.539], [8.504, 6.229, 8.019], [9.571, 1.819, 3.033], [7.657, 0.832, 6.873], [4.394, 3.853, 7.625], [2.775, 8.398, 7.059], [7.165, 3.539, 7.129], [9.991, 2.425, 6.094], [6.761, 2.539, 2.087], [5.519, 4.943, 0.552], [8.51, 9.073, 8.987], [7.853, 5.135, 2.477]]}}, "run_times": ["a learned potential's quench at 7 K/ps in LAMMPS, 4 melts to a run, 4 runs (397 to 400 atoms): 4,417 to 4,477 s each on 4 vCPUs (AMD EPYC).", "a learned potential's quench of 6 small cells in LAMMPS (82 atoms): 309 s on 4 vCPUs (AMD EPYC).", "r²SCAN relaxation, 6 runs (82 atoms): 15 to 54 s each on 16 vCPUs (AMD EPYC, Intel Xeon).", "r²SCAN single point, 6 runs (82 atoms): 6 to 17 s each on 16 vCPUs (AMD EPYC, Intel Xeon).", "HSE06 single point, 6 runs (82 atoms): 13 to 32 s each on 16 vCPUs (AMD EPYC, Intel Xeon)."]}